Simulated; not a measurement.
{"property": "nucleation of a metal on a surface: a small cluster, flat against heaped", "metal": "Ni", "atoms": 4, "substrate": "α-cristobalite SiO₂(101) with 2.4 OSiMe₃ and 2.4 OH per nm²", "series": ["Ni clusters on α-cristobalite SiO₂(101) with 2.4 OSiMe₃ and 2.4 OH per nm², by the number of atoms", "Clusters of 4 atoms on α-cristobalite SiO₂(101) with 2.4 OSiMe₃ and 2.4 OH per nm², by the metal", "Clusters of 4 Ni atoms, by the substrate"], "slab": "The slab was cut from the bulk crystal, with two sheets of tetrahedra. Its lowest layers are held at the bulk's places, and their cut bonds are capped with H. Its top was annealed with the learned potential PET-MAD-S 1.6, and r²SCAN+rVV10 then chose among several forms. SiMe₃ took the place of H in half of the silanols. Its cell has 160 atoms. The groups are crowded, and this is one of several ways to place them.", "method": "Plane-wave PAW DFT, with a dipole correction, a 2×2 k-mesh and 0.03 eV of Gaussian smearing, from which the energies are extrapolated to none. r²SCAN+rVV10 (cutoff 570 eV) chose the structures. PBEsol (510 eV) and rev-vdW-DF2 (510 eV) relaxed those again wherever they give a value, with no wider search. All are on r²SCAN+rVV10's lattice. HSE06+D3(BJ) (510 eV) gives single points on r²SCAN+rVV10's structures. In the DFT code each final energy had a search for lower electronic states with collinear spins, which doesn't try every magnetic order. There is no spin–orbit, zero-point or thermal term, and no vibrations were calculated. The free atom is in each method's lowest state, which needn't be the real atom's.", "search": "The learned potentials PET-MAD-S v1.6.0 and PET-OMat-S v1.0.0 (with D3) and a third one relaxed 558 random, grown and altered starts, some of them as deep as the lone adatom, and any that split or came within 4.3 Å of its periodic image was dropped. r²SCAN+rVV10 at 450 eV on a 1×1 k-mesh shifted off Γ began to relax 40 of their low structures, and went on with 10, of which 4 had the full settings. A potential also chose some of the relaxations' steps, but every structure here ends on DFT's own forces (at most 0.06 eV/Å, or 0.08 in the other relaxed methods).", "definitions": "A cluster is heaped if an atom sits on top of others, or stands over 1.2 Å above one and clearly further from the slab, so an upright one counts. Any other is called flat, and can be tilted, puckered or even three-dimensional. Either may be a saddle. One under which a bond of the slab has parted counts apart, as reacted. Reactions, alloying and defects weren't searched for. But for their difference, the energies are of the lower of flat and heaped, and a positive binding is a gain.", "known_errors": "This method missed our own marks against measurements. In r²SCAN+rVV10, dimers' binding on metals had a median error of 47% (0.09 eV; always guessing the measured median gives 34%), too strong in 6 of 14, with the right sign in 10 of 11 changes over 0.1 eV. Lone atoms' binding, nearly all on metals, had a median error of 26% (0.53 eV; always guessing the measured median gives 15%), too strong in 21 of 26, with the right sign in 48 of 62 changes over 0.1 eV. Whether the flat cluster of six is the lower gave the observed wetting in 50 of 59 pairs, and wrongly said 'wets' in 9 and 'does not wet' in 0, while guessing that metals alone are wetted gets 50. No nitride, silica or passivated face was among these. A search of twice the effort from another seed, on 25 random pairs of this sort, ended over 0.1 eV lower for 8 of 129 structures and as much higher for 1 (by at most 1.2 eV, or 11% of that one's binding against free atoms). It found 6 forms that the first hadn't, and missed 3. With a denser mesh (and a metal one layer thicker) or a wider sheet, the binding per atom of 12 clusters of four against free atoms moved by at most 0.09 eV (2%). Heaped less flat moved by at most 0.11 eV (10% of its mean size), but for one case whose new search missed the lowest heap, by 2.0 eV.", "doubts": ["Some of these results are doubtful; see the notes after them."], "note": "Its flat form's atoms differ in height by 1.6 Å, so that form isn't a level layer.", "energies_eV": {"heaped less flat, for the whole cluster (positive if flat is lower)": {"r²SCAN+rVV10": -0.48, "PBEsol": 0.01, "rev-vdW-DF2": -0.28, "HSE06+D3(BJ)": -0.63}, "binding per atom, against lone adatoms": {"r²SCAN+rVV10": 1.0, "PBEsol": 0.69, "rev-vdW-DF2": 0.86, "HSE06+D3(BJ)": 0.92}, "binding of the last atom, against a lone adatom": {"r²SCAN+rVV10": 1.58, "PBEsol": 1.26, "rev-vdW-DF2": 1.39}, "energy per atom over the bulk metal": {"r²SCAN+rVV10": 2.31, "PBEsol": 2.37, "rev-vdW-DF2": 2.24}, "binding per atom, against free atoms": {"r²SCAN+rVV10": 2.54, "PBEsol": 3.09, "rev-vdW-DF2": 2.63, "HSE06+D3(BJ)": 1.8}, "binding against two clusters, of 2 and 2 atoms": {"r²SCAN+rVV10": 2.64, "PBEsol": 3.34, "rev-vdW-DF2": 2.79, "HSE06+D3(BJ)": 1.25}}, "agreement_on_the_sign": {"heaped less flat, for the whole cluster (positive if flat is lower)": "too close to tell, as a value is within 0.05 eV of zero", "binding per atom, against lone adatoms": "all 4 methods agree"}, "reacted_over_the_lowest_intact_in_r²SCAN+rVV10_eV": -1.78, "structures_in_r²SCAN+rVV10": {"surface_cell_ang": [[12.86, 0.0], [-2.05, 12.69]], "flat": {"shape": "three-dimensional", "raised_atoms": 0, "distances_between_neighbours_ang": [2.23, 2.23, 2.24, 2.27, 2.28, 2.5], "each_atom's_nearest_in_the_slab_ang": ["H 1.75, H 1.79, C 2.21, C 2.26, Si 2.32", "O 2.04, H 2.14", "H 1.76, H 1.82, C 2.14", "O 2.02"], "heights_over_the_clean_slab's_highest_atom_but_H_ang": [-0.6, -1.99, -0.59, -2.15], "largest_move_of_a_slab_atom_but_H_ang": 2.05, "bader_charge_e": 0.27, "atoms'_Hirshfeld_moments_muB": [0.4, 0.7, 0.3, 0.8], "moment_of_the_cell_muB": 2.0, "highest_filled_and_lowest_empty_level_on_the_mesh_from_the_vacuum_eV": [-2.49, -1.68], "binding_within_the_cluster_lifted_off_and_frozen_eV": 7.52, "binding_of_that_frozen_cluster_to_the_slab_eV": 2.17, "distance_to_its_periodic_image_ang": 11.1, "atoms_from_its_middle_ang": ["Ni 0.75 1.03 0.73", "Ni 0.91 -0.78 -0.66", "Ni -0.82 -0.92 0.74", "Ni -0.83 0.67 -0.82"], "nearest_slab_atoms_ang": ["H 2.16 0.56 1.66", "H -2.54 -1.33 0.85", "H -0.30 2.41 1.16", "H -1.24 -2.66 1.04", "O -1.39 2.10 -2.13", "O 2.42 -0.94 -2.03", "C -2.32 -2.38 1.20", "H 2.40 0.04 -1.96", "C 2.84 1.41 1.32", "C 0.41 3.25 0.87", "Si 2.15 2.82 0.26", "H -1.65 3.00 -1.91", "H -2.55 -2.45 2.27", "H 0.62 -3.42 0.30", "O -0.49 0.19 -3.61", "H 3.66 0.90 0.81", "H -0.14 3.83 0.12", "H 3.23 1.84 2.25", "H 0.52 3.87 1.77", "Si -1.33 1.55 -3.68", "H 1.02 -3.76 -1.37", "H -3.80 -0.16 -0.53", "O 2.36 2.64 -1.40", "H -3.91 1.58 -0.70", "Si 2.42 -1.62 -3.53", "C 0.45 -4.13 -0.51"]}, "heaped": {"shape": "three-dimensional", "raised_atoms": 1, "distances_between_neighbours_ang": [2.24, 2.25, 2.26, 2.27, 2.27, 2.29], "each_atom's_nearest_in_the_slab_ang": ["H 2.63, H 2.95", "H 1.81, H 1.86, C 2.20", "H 1.86, H 1.92, C 2.21", "O 2.00"], "heights_over_the_clean_slab's_highest_atom_but_H_ang": [0.25, -0.92, -0.98, -2.02], "largest_move_of_a_slab_atom_but_H_ang": 0.91, "bader_charge_e": 0.19, "atoms'_Hirshfeld_moments_muB": [1.5, 0.7, 0.7, 0.9], "moment_of_the_cell_muB": 4.0, "highest_filled_and_lowest_empty_level_on_the_mesh_from_the_vacuum_eV": [-3.19, -2.38], "binding_within_the_cluster_lifted_off_and_frozen_eV": 7.52, "binding_of_that_frozen_cluster_to_the_slab_eV": 2.64, "distance_to_its_periodic_image_ang": 10.9, "atoms_from_its_middle_ang": ["Ni -0.55 0.55 1.17", "Ni -0.21 -1.37 0.00", "Ni 1.36 0.25 -0.06", "Ni -0.60 0.56 -1.10"], "nearest_slab_atoms_ang": ["H -1.55 -2.21 0.88", "H 2.93 -0.32 0.74", "H -1.00 -2.86 -0.78", "H 3.02 0.29 -1.02", "O -1.60 1.71 -2.39", "C -1.61 -3.06 0.14", "C 3.57 0.13 -0.07", "H 1.38 -1.10 -1.84", "H 1.33 2.38 1.01", "H -1.93 2.59 -2.15", "H 3.96 1.08 0.29", "H -1.23 -3.96 0.62", "O -0.85 -0.19 -3.94", "H -3.12 -0.96 -1.59", "O 2.15 -1.44 -2.40", "O 2.18 2.63 -1.74", "Si -1.69 1.18 -3.96", "C 2.19 3.06 1.10", "H -1.75 3.48 0.47", "H 2.96 2.52 1.67", "H 0.85 -4.50 -0.73"]}, "reacted": {"shape": "planar", "distances_between_neighbours_ang": [2.31, 2.34, 2.34, 2.35, 2.56], "each_atom's_nearest_in_the_slab_ang": ["H 1.63, H 1.81, H 1.85, C 2.03", "H 1.60, H 1.61, H 1.81, C 2.14", "O 1.94, C 2.02, O 2.23", "H 1.61, O 1.96"], "heights_over_the_clean_slab's_highest_atom_but_H_ang": [-0.14, 0.0, -2.02, -2.03], "slab_bonds_parted": {"C–H": 1, "H–O": 1}, "largest_move_of_a_slab_atom_but_H_ang": 1.91, "bader_charge_e": 1.83, "atoms'_Hirshfeld_moments_muB": [0.7, -0.7, 1.1, 0.8], "moment_of_the_cell_muB": 2.0, "highest_filled_and_lowest_empty_level_on_the_mesh_from_the_vacuum_eV": [-3.31, -2.76], "distance_to_its_periodic_image_ang": 10.3, "atoms_from_its_middle_ang": ["Ni 0.12 0.66 0.91", "Ni -1.55 -0.97 1.05", "Ni 1.44 1.05 -0.98", "Ni -0.01 -0.74 -0.98"], "nearest_slab_atoms_ang": ["H -0.59 -0.21 2.08", "H -1.21 -0.01 -0.19", "H 0.84 2.14 1.65", "H -3.23 -1.28 0.44", "H -0.03 -2.47 -0.21", "H -2.18 -2.78 0.77", "O 1.40 -0.38 -2.29", "C 1.50 2.14 0.73", "C -3.19 -2.33 0.86", "O 1.43 3.13 -1.80", "C -0.21 -3.18 -1.06", "H 0.48 -2.97 -1.89", "H -3.50 -2.31 1.91", "H 2.52 2.01 1.11", "H -1.23 -3.08 -1.41", "Si 1.18 3.68 -0.21", "H 3.41 -0.03 0.70", "H 3.96 2.73 -1.02", "H -1.23 3.29 -0.08", "Si 1.46 -1.04 -3.74", "O -0.02 -1.41 -4.31"]}}, "states_in_HSE06+D3(BJ)": {"flat": {"moment_of_the_cell_muB": 2.0, "highest_filled_and_lowest_empty_level_on_the_mesh_from_the_vacuum_eV": [-3.0, -1.08]}, "heaped": {"moment_of_the_cell_muB": 4.0, "highest_filled_and_lowest_empty_level_on_the_mesh_from_the_vacuum_eV": [-3.06, -1.56]}, "clean slab": {"band_edges_from_the_vacuum_on_a_2x2_mesh_through_Gamma_eV": [-7.51, -0.78]}, "D3's_part_of_heaped_less_flat_which_can_jump_with_coordination_eV": -0.01}, "lone_adatom": {"binding_against_the_free_atom_eV": {"r²SCAN+rVV10": 1.54, "PBEsol": 2.41, "rev-vdW-DF2": 1.78, "HSE06+D3(BJ)": 0.88}, "in_r²SCAN+rVV10": {"each_atom's_nearest_in_the_slab_ang": ["H 1.62, O 1.91, C 1.95"], "heights_over_the_clean_slab's_highest_atom_but_H_ang": [-2.12], "largest_move_of_a_slab_atom_but_H_ang": 0.3, "bader_charge_e": 0.13, "atoms'_Hirshfeld_moments_muB": [0.0], "moment_of_the_cell_muB": 0.0, "highest_filled_and_lowest_empty_level_on_the_mesh_from_the_vacuum_eV": [-3.55, -1.15]}}, "free_atom's_unpaired_electrons": {"r²SCAN+rVV10": 2.0, "PBEsol": 2.0, "rev-vdW-DF2": 2.0, "HSE06+D3(BJ)": 2.0}, "bulk_metal_cohesive_energy_eV": {"r²SCAN+rVV10": 4.85, "PBEsol": 5.46, "rev-vdW-DF2": 4.88}, "clean_slab_in_r²SCAN+rVV10": {"band_edges_from_the_vacuum_on_a_2x2_mesh_through_Gamma_eV": [-6.86, -0.93]}, "other_runs": "Those of the lone adatom, the clean slab and the other references are in this pair's record of two atoms, and each smaller cluster's in its own.", "notes_on_the_results": {"doubts": ["The lone adatom lies 2.1 Å below the slab's highest atom but H, and so in the surface or a hollow of it.", "An atom of the flat cluster of 3 lies 1.9 Å below the slab's highest atom but H, and so in the surface or a hollow of it.", "Under the heaped cluster of 3, a slab atom over 4.5 Å away moved by 0.6 Å, so its energy may include a change of the surface itself.", "An atom of the heaped cluster of 3 lies 2.4 Å below the slab's highest atom but H, and so in the surface or a hollow of it.", "Under the flat cluster, a slab atom over 4.5 Å away moved by 1.3 Å, so its energy may include a change of the surface itself.", "An atom of the flat cluster lies 2.1 Å below the slab's highest atom but H, and so in the surface or a hollow of it.", "Under the heaped cluster, a slab atom over 4.5 Å away moved by 0.7 Å, so its energy may include a change of the surface itself.", "An atom of the heaped cluster lies 2.0 Å below the slab's highest atom but H, and so in the surface or a hollow of it.", "With 1, 2, 3 and 4 Ni a reacted structure lies lower in r²SCAN+rVV10, so the intact ones that the energies use are only metastable.", "The program questioned the state or energy of the lone adatom in HSE06+D3(BJ) (dispersion_reference_change), the flat cluster in HSE06+D3(BJ) (dispersion_reference_change), the heaped cluster in HSE06+D3(BJ) (dispersion_reference_change) and the free atom in rev-vdW-DF2 (unconfirmed_state)."]}, "run_times": ["relaxations with a learned potential, and not DFT, 5 runs (164 atoms): 1 to 59 s each on one shared H100.", "search for a cluster's structures on the learned potential PET-MAD-S v1.6.0 (164 atoms): 2,693 s on 8 vCPUs (AMD EPYC).", "search for a cluster's structures on the learned potential PET-OMat-S v1.0.0 (164 atoms): 2,617 s on 8 vCPUs (AMD EPYC).", "r²SCAN+rVV10 points of a first look at a cluster, in the DFT code, 5 runs (164 atoms): 12 to 25 s each on one H100.", "r²SCAN+rVV10 points of a first look at a cluster (first steps chosen on PET-MAD-S v1.6.0, corrected to them), in the DFT code, 17 runs (164 atoms): 23 to 54 s each on one H100.", "r²SCAN+rVV10 points of a first look at a cluster (first steps chosen on PET-OMat-S v1.0.0, corrected to them), in the DFT code, 18 runs (164 atoms): 20 to 45 s each on one H100.", "r²SCAN+rVV10 points that relax a cluster (first steps chosen on PET-MAD-S v1.6.0, corrected to them), in the DFT code, 5 runs (164 atoms): 27 to 84 s each on one H100.", "r²SCAN+rVV10 points that relax a cluster, in the DFT code (164 atoms): 18 s on one H100.", "r²SCAN+rVV10 points that relax a cluster, with the search for lower states (first steps chosen on PET-MAD-S v1.6.0, corrected to them), in the DFT code, 3 runs (164 atoms): 55 to 62 s each on one H100.", "r²SCAN+rVV10 points that relax a cluster, with the search for lower states, in the DFT code (164 atoms): 51 s on one H100.", "search for a cluster's structures at the lone adatom's depth, on the learned potential PET-MAD-S v1.6.0, 3 runs (164 atoms): 638 to 927 s each on 16 vCPUs (AMD EPYC).", "search for a cluster's structures at the lone adatom's depth, on the learned potential PET-OMat-S v1.0.0, 3 runs (164 atoms): 314 to 577 s each on 16 vCPUs (AMD EPYC, Intel Xeon).", "r²SCAN+rVV10 points that relax a cluster (first steps chosen on PET-OMat-S v1.0.0, corrected to them), in the DFT code, 4 runs (164 atoms): 49 to 88 s each on one H100.", "PBEsol points that relax a cluster, with the search for lower states (first steps chosen on PET-MAD-S v1.6.0, corrected to them), in the DFT code (164 atoms): 73 s on one H100.", "rev-vdW-DF2 points that relax a cluster, with the search for lower states (first steps chosen on PET-MAD-S v1.6.0, corrected to them), in the DFT code (164 atoms): 66 s on one H100.", "HSE06+D3(BJ) single point of a cluster on its slab, with the search for lower states, in the DFT code, 2 runs (164 atoms): 371 to 593 s each on one H100.", "r²SCAN+rVV10 single points of a cluster lifted off its slab, with the search for lower states, in the DFT code, 2 runs (4 atoms): 22 s each on one H100.", "PBEsol points that relax a cluster, with the search for lower states, in the DFT code (164 atoms): 61 s on one H100.", "rev-vdW-DF2 points that relax a cluster, with the search for lower states, in the DFT code (164 atoms): 59 s on one H100."]}